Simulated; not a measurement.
{"material": "Pnma SrHfO₃(001) on P-4m2 Ga₂AsP(100) [zincblende (110)]", "family": "junctions of semiconductors and insulators", "design": {"substrate": "Ga2AsP", "film": "SrHfO3", "fit": 1}, "method": "One abrupt interface between two stoichiometric slabs in vacuum, at 0 K, with the film strained to the substrate. Indices are on the axes of each space group's standard setting. Each crystal was relaxed beforehand in r²SCAN+rVV10 in VASP. The learned potential PET-MAD ranked its faces and endings, and with D3 chose the arrangement, and but for magnetic metals and some other magnets set the film's thinning and inner displacements and each slab's far face, which DFT holds as they are. r²SCAN+rVV10 in our DFT code (PAW, 480 eV, dipole correction) relaxed up to 6 Å on each side of the interface, and the same atoms of each slab alone, for up to three pairs of endings. The values are those of the pair with the highest work of separation less the cost of its two cuts, which is the potential's less what the bare slabs gain in DFT. Band edges are those of the unstrained bulk crystals in HSE06, plus any spin–orbit shift from r²SCAN in VASP, lined up by the atoms' potentials in each slab's middle, and followed to the interface along any field there.", "check_against_measurements": {"summary": "The valence offsets were compared with published measurements on 103 pairs, whatever face was measured, and the conduction offsets on 40, many of them derived from measured gaps. They were 0.91 and 0.93 eV off (root mean square). Half of the valence offsets were within 0.38 eV, but 19 missed by over 1 eV, and the worst by 3.9 eV. Sorted afterwards, those with a face that is said to be made neutral by a partly filled plane, or with a warning of a field, did no better than predicting no change, and those with a gap of over 6 eV were about 1.2 eV off. The work and the dipole are unchecked. About a fifth of the library was added after this comparison: most of its magnets, ordered alloys and semimetals, every crystal of over 24 atoms, and those with Pr, Nd or a noble gas.", "properties": {"valence offset": {"bar": "missed, with a mean error in a change of 0.92 eV, against a bar of 0.35 and 1.76 for predicting no change", "least_change_taken_as_resolved": "0.95 eV"}, "conduction offset": {"bar": "missed, with a mean error in a change of 0.70 eV, against a bar of 0.35 and 1.42 for predicting no change", "least_change_taken_as_resolved": "0.95 eV"}}}, "warnings": ["Under this face, Ga₂AsP's ordered cell has planes with unlike shares of As and P, where a random alloy's are alike. So its bare levels and the values belong to this ordering and ending, and needn't be the alloy's.", "Ga₂AsP is a small ordered cell, which stands for a crystal whose mixed atoms are usually disordered. Its gap and band edges may differ from a random one's by a few tenths of an eV.", "Nothing tests how far the two crystals would react in time, or whether this interface could be grown. Other faces, endings or oxygen contents can give very different values."], "substrate": {"formula": "Ga2AsP", "space_group": "P-4m2", "lattice_lengths_A": [3.912, 3.912, 5.561], "face": "(100)", "cells_in_the_ending": 1, "outer_planes_before_relaxing": "GaP, GaAs at 2.0 Å", "on_the_relaxed_bare_face": "each element's outermost atom lies at a depth of 0.0 Å for P, 0.5 Å for Ga and 2.1 Å for As", "hse06_gap_eV": 1.76, "r2scan_rvv10_gap_without_spin_orbit_coupling_eV": 1.45, "spin_orbit_coupling_included": true, "bare_ionisation_energy_eV": 5.4, "bare_electron_affinity_eV": 3.64}, "film": {"formula": "SrHfO3", "space_group": "Pnma", "lattice_lengths_A": [5.779, 8.146, 5.761], "face": "(001)", "cells_in_the_ending": 1, "outer_planes_before_relaxing": "O₂, O at 0.9 Å, Sr₂Hf₂ at 1.3 Å, O at 1.7 Å", "on_the_relaxed_bare_face": "each element's outermost atom lies at a depth of 0.0 Å for O, 0.9 Å for Sr and 0.9 Å for Hf", "note": "The lattice lengths are the unstrained crystal's, and the bare levels the strained film's.", "hse06_gap_eV": 5.74, "r2scan_rvv10_gap_without_spin_orbit_coupling_eV": 4.77, "spin_orbit_coupling_included": true, "bare_ionisation_energy_eV": 7.64, "bare_electron_affinity_eV": 1.9}, "fit": "1 cell of SrHfO₃(001) on 2 of Ga₂AsP(100), with [100] along [001], in 43.5 Å² and 118 atoms; the film is strained by −3.8% and −4.0% in the plane and +2.8% along its normal", "values": {"valence_offset_eV": -3.46, "conduction_offset_eV": 0.52, "work_of_separation_J_per_m2": 1.29, "shortest_distance_across_A": 1.92, "interface_dipole_eV": -1.22, "alignment": "straddling (type I), with the lower conduction edge in Ga₂AsP and the higher valence edge in Ga₂AsP"}, "standard_errors": {}, "definitions": {"valence_offset_eV": "The film's valence edge less the substrate's.", "conduction_offset_eV": "The film's conduction edge less the substrate's.", "work_of_separation_J_per_m2": "The energy to part the interface into two relaxed slabs, with the film still strained.", "shortest_distance_across_A": "The shortest distance between an atom of the substrate and one of the film.", "interface_dipole_eV": "How far joining raises the film's levels against the substrate's, from where a common vacuum level puts them."}, "search": ["the learned potential PET-MAD, with D3's dispersion, relaxed 64 placings of 4 pairs of endings, and has a work of separation of 1.27 J/m² for this one", "Ga₂AsP ends, before relaxing and in one cell of its face, in GaP, GaAs at 2.0 Å", "SrHfO₃ ends, before relaxing and in one cell of its face, in O₂, O at 0.9 Å, Sr₂Hf₂ at 1.3 Å, O at 1.7 Å", "Ga₂AsP's indices are on its ordered cell's axes, and its (100) is the (110) face of its parent zincblende"], "other_endings": ["in the same DFT with Ga₂AsP ending in GaAs, GaP at 2.0 Å, which ranks 0.10 J/m² behind: valence offset −3.18 eV, conduction offset +0.80 eV, dipole −0.92 eV and work of separation 1.19 J/m², with a bare ionisation energy of 5.38 eV for Ga₂AsP and O–Ga nearest across (its joined cell's furthest atom, of O, moved 0.91 Å)", "in the same DFT with SrHfO₃ ending in O, O at 0.4 Å, O at 1.2 Å, Sr₂Hf₂ at 1.6 Å (the cut goes through a plane of O₂, and leaves it partly filled, with O), which ranks 0.54 J/m² behind: valence offset −3.26 eV, conduction offset +0.72 eV, dipole −0.92 eV and work of separation 0.93 J/m², with a bare ionisation energy of 7.74 eV for SrHfO₃ and O–Ga nearest across (its joined cell's furthest atom, of O, moved 0.93 Å)"], "bonding": "shortest distance across 1.92 Å (O–Ga, the film's atom first); contacts within 1.17 times their covalent radii and 0.7 Å of both atoms' shortest: O–Ga 4.6 per nm² at 1.92 Å, Sr–P 4.6 per nm² at 3.04–3.21 Å", "structure": {"cell_A": [[0.0, 5.561, 0.0], [-7.824, 0.0, 0.0], [0.0, 0.0, 57.6]], "symbols": "Ga As Ga P Ga As Ga P Ga As Ga P Ga As Ga P Ga As Ga P Ga As Ga P Ga As Ga P Ga As Ga P Ga As Ga P Ga As Ga P Ga As Ga P Ga As Ga P O O O Sr Hf Hf Sr O O O O O O Sr Hf Hf Sr O O O O O O Sr Hf Hf Sr O O O O O O Sr Hf Hf Sr O O O O O O Sr Hf Hf Sr O O O O O O Sr Hf Hf Sr O O O O O O Sr Hf Hf Sr O O O", "substrate_atoms": 48, "positions_from_the_learned_potential_A": [[-1.96, 4.55, 7.89], [-3.91, 0.17, 7.16], [-3.91, 1.43, 9.28], [-1.95, 2.78, 9.42], [-1.95, 4.15, 11.37], [-3.91, 0.04, 11.32], [-3.91, 1.44, 13.3], [-1.96, 2.78, 13.3], [-1.96, 4.12, 15.26], [-3.91, 0.0, 15.26], [-3.91, 1.44, 17.21], [-1.96, 2.78, 17.21], [-1.96, 4.12, 19.17], [-3.91, 0.0, 19.17], [-3.91, 1.44, 21.13], [-1.96, 2.78, 21.13], [-1.96, 4.12, 23.08], [-3.91, 0.0, 23.08], [-3.9, 1.43, 25.04], [-1.95, 2.79, 25.04], [-1.96, 4.09, 27.04], [-3.91, 5.54, 26.98], [-4.01, 1.54, 28.81], [-1.96, 2.78, 28.99], [-5.87, 4.55, 7.89], [-7.82, 0.17, 7.16], [-7.82, 1.43, 9.28], [-5.86, 2.78, 9.42], [-5.86, 4.15, 11.37], [-7.82, 0.04, 11.32], [0.0, 1.44, 13.3], [-5.87, 2.78, 13.3], [-5.87, 4.12, 15.26], [0.0, 0.0, 15.26], [0.0, 1.44, 17.21], [-5.87, 2.78, 17.21], [-5.87, 4.12, 19.17], [0.0, 0.0, 19.17], [0.0, 1.44, 21.13], [-5.87, 2.78, 21.13], [-5.87, 4.12, 23.08], [0.0, 0.0, 23.08], [-0.01, 1.43, 25.04], [-5.87, 2.77, 25.02], [-5.87, 4.12, 26.97], [-0.0, 5.54, 26.98], [-7.73, 1.54, 28.81], [-5.87, 2.98, 28.99], [-7.81, 3.93, 50.44], [-3.83, 3.93, 50.44], [-5.83, 1.74, 50.06], [-1.91, 4.95, 49.5], [-3.94, 2.26, 49.49], [-7.72, 2.26, 49.49], [-5.82, 4.92, 49.54], [-1.91, 1.85, 49.55], [-7.6, 0.56, 48.11], [-4.05, 0.56, 48.1], [-7.46, 3.21, 47.78], [-4.21, 3.22, 47.79], [-1.92, 4.6, 47.02], [-5.83, 1.93, 46.48], [-3.86, 4.84, 46.53], [-7.8, 4.84, 46.53], [-1.92, 2.1, 46.56], [-5.83, 4.87, 46.05], [-0.29, 0.78, 45.17], [-3.55, 0.77, 45.16], [-0.29, 3.56, 44.89], [-3.54, 3.55, 44.9], [-5.83, 2.09, 44.04], [-1.92, 4.9, 43.56], [-3.87, 2.03, 43.55], [-7.79, 2.03, 43.55], [-5.83, 4.72, 43.54], [-1.92, 1.95, 43.06], [-7.46, 0.49, 42.21], [-4.2, 0.51, 42.2], [-7.46, 3.27, 41.93], [-4.2, 3.29, 41.94], [-1.92, 4.74, 41.08], [-5.83, 1.94, 40.6], [-3.87, 4.81, 40.59], [-7.79, 4.81, 40.59], [-1.92, 2.12, 40.58], [-5.83, 4.86, 40.1], [-0.29, 0.78, 39.25], [-3.55, 0.77, 39.24], [-0.29, 3.56, 38.97], [-3.54, 3.55, 38.98], [-5.83, 2.09, 38.12], [-1.92, 4.9, 37.64], [-3.87, 2.03, 37.63], [-7.79, 2.03, 37.63], [-5.83, 4.72, 37.62], [-1.92, 1.95, 37.13], [-7.46, 0.49, 36.29], [-4.2, 0.51, 36.27], [-7.58, 3.33, 36.01], [-4.08, 3.34, 36.01], [-1.92, 4.84, 35.02], [-5.83, 2.03, 34.83], [-3.88, 4.86, 34.6], [-7.77, 4.86, 34.6], [-1.92, 2.12, 34.74], [-5.83, 4.61, 34.18], [-7.74, 1.12, 33.65], [-3.91, 1.12, 33.64], [-0.29, 3.99, 32.69], [-3.55, 3.99, 32.69], [-5.83, 2.37, 32.2], [-1.92, 5.04, 31.05], [-3.85, 2.12, 31.94], [-7.8, 2.11, 31.95], [-5.83, 4.89, 31.6], [-1.92, 1.7, 32.07], [-7.63, 0.67, 30.52], [-4.05, 0.67, 30.52]], "relaxed_positions_A": [[-1.96, 4.55, 7.89], [-3.91, 0.17, 7.16], [-3.91, 1.43, 9.28], [-1.95, 2.78, 9.42], [-1.95, 4.15, 11.37], [-3.91, 0.04, 11.32], [-3.91, 1.44, 13.3], [-1.96, 2.78, 13.3], [-1.96, 4.12, 15.26], [-3.91, 0.0, 15.26], [-3.91, 1.44, 17.21], [-1.96, 2.78, 17.21], [-1.96, 4.12, 19.17], [-3.91, 0.0, 19.17], [-3.91, 1.44, 21.13], [-1.96, 2.78, 21.13], [-1.96, 4.12, 23.08], [-3.91, 0.0, 23.08], [-3.9, 1.44, 25.04], [-1.95, 2.79, 25.04], [-1.95, 4.09, 27.04], [-3.91, 5.54, 26.99], [-4.0, 1.53, 28.84], [-1.95, 2.78, 29.01], [-5.87, 4.55, 7.89], [-7.82, 0.17, 7.16], [-7.82, 1.43, 9.28], [-5.86, 2.78, 9.42], [-5.86, 4.15, 11.37], [-7.82, 0.04, 11.32], [0.0, 1.44, 13.3], [-5.87, 2.78, 13.3], [-5.87, 4.12, 15.26], [0.0, 0.0, 15.26], [0.0, 1.44, 17.21], [-5.87, 2.78, 17.21], [-5.87, 4.12, 19.17], [0.0, 0.0, 19.17], [0.0, 1.44, 21.13], [-5.87, 2.78, 21.13], [-5.87, 4.12, 23.08], [0.0, 0.0, 23.08], [-0.01, 1.44, 25.04], [-5.87, 2.77, 25.03], [-5.86, 4.12, 26.98], [0.0, 5.54, 26.99], [-7.72, 1.53, 28.84], [-5.86, 2.98, 29.02], [-7.82, 3.93, 50.44], [-3.84, 3.93, 50.45], [-5.83, 1.74, 50.06], [-1.92, 4.95, 49.5], [-3.95, 2.27, 49.49], [-7.72, 2.26, 49.49], [-5.83, 4.92, 49.55], [-1.92, 1.85, 49.56], [-7.61, 0.56, 48.11], [-4.06, 0.57, 48.11], [-7.47, 3.22, 47.79], [-4.22, 3.22, 47.79], [-1.93, 4.6, 47.03], [-5.84, 1.93, 46.48], [-3.87, 4.84, 46.53], [-7.81, 4.84, 46.53], [-1.93, 2.1, 46.57], [-5.84, 4.87, 46.06], [-0.29, 0.79, 45.17], [-3.56, 0.77, 45.16], [-0.3, 3.57, 44.89], [-3.55, 3.55, 44.91], [-5.84, 2.09, 44.04], [-1.93, 4.9, 43.56], [-3.88, 2.03, 43.55], [-7.79, 2.03, 43.55], [-5.84, 4.72, 43.54], [-1.92, 1.95, 43.06], [-7.47, 0.49, 42.21], [-4.21, 0.51, 42.2], [-7.47, 3.27, 41.93], [-4.21, 3.29, 41.94], [-1.92, 4.74, 41.08], [-5.84, 1.94, 40.6], [-3.88, 4.81, 40.59], [-7.79, 4.81, 40.59], [-1.93, 2.12, 40.58], [-5.84, 4.87, 40.1], [-0.29, 0.79, 39.25], [-3.56, 0.77, 39.24], [-0.3, 3.57, 38.97], [-3.55, 3.55, 38.98], [-5.84, 2.09, 38.12], [-1.93, 4.9, 37.64], [-3.88, 2.03, 37.63], [-7.79, 2.03, 37.63], [-5.84, 4.72, 37.62], [-1.92, 1.95, 37.14], [-7.47, 0.49, 36.29], [-4.21, 0.51, 36.28], [-7.58, 3.33, 36.02], [-4.1, 3.35, 36.03], [-1.93, 4.84, 35.04], [-5.84, 2.02, 34.83], [-3.89, 4.86, 34.61], [-7.78, 4.86, 34.61], [-1.93, 2.13, 34.73], [-5.84, 4.6, 34.2], [-7.76, 1.1, 33.65], [-3.92, 1.1, 33.64], [-0.3, 3.96, 32.72], [-3.55, 3.96, 32.72], [-5.84, 2.35, 32.23], [-1.93, 5.01, 31.07], [-3.86, 2.1, 31.94], [-7.81, 2.09, 31.95], [-5.84, 4.87, 31.61], [-1.93, 1.7, 32.08], [-7.64, 0.64, 30.54], [-4.05, 0.64, 30.54]], "largest_force_eV_per_A": 0.05}, "notes_on_the_results": {"warnings": ["In the slab of SrHfO₃, the elements' potentials have shifted from the bulk's by amounts that differ by 0.37 eV, and their mean places its edges."]}, "run_times": ["structure search with the learned potential PET-MAD and D3 (118 atoms): 343 s on 16 vCPUs (Intel Xeon).", "r²SCAN+rVV10 potentials and edges of a bulk crystal in our DFT code, 2 runs (4 to 20 atoms): 7 to 13 s each on 16 vCPUs (AMD EPYC, Intel Xeon).", "HSE06 band edges of a bulk crystal in our DFT code (4 atoms): 6 s on 16 vCPUs (AMD EPYC).", "HSE06 band edges of a bulk crystal in our DFT code (20 atoms): 32 s on 60 vCPUs (AMD EPYC).", "r²SCAN+rVV10 relaxation of a slab in our DFT code, 7 runs (48 to 118 atoms): 44 to 537 s each on 16 vCPUs (AMD EPYC).", "r²SCAN+rVV10 single point of a slab in our DFT code, 7 runs (48 to 118 atoms): 38 to 255 s each on 16 vCPUs (AMD EPYC, Intel Xeon)."]}